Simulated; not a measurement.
{"property": "how strain changes a point defect's energies", "host": "β-Ga2O3", "formula": "Ga2O3", "defect": "In on a site of Ga paired with a vacancy of O", "symbol": "In_Ga–v_O", "method": "Plane-wave PAW DFT, in a supercell of 170 sites with one k-point away from Γ, Gaussian smearing of 0.01 eV and no symmetry, at 0 K and without vibrations, dispersion or spin–orbit coupling. Each charge starts from its own lowest site, structure and spin, which a search of many sites, rebonded shapes and random moves had found in r²SCAN and HSE06, without strain and with an older build. HSE06 relaxed the atoms to 0.005 eV/Å without strain, and to 0.01 at each strain of the series. DD-r²SCAN and r²SCAN each moved the atoms again, without strain. Each method has its own lattice and elastic constants, and its cutoff's middle is 510 eV in HSE06, 570 eV in DD-r²SCAN and 570 eV in r²SCAN. DD-r²SCAN is a dielectric-dependent global hybrid on r²SCAN, whose 26.5% of exact exchange is the inverse of r²SCAN's optical permittivity. G₀W₀ gives only the slope of the host's gap, on r²SCAN's orbitals and lattice and among 4×2×2 k-points, and warned that its gap or screening isn't converged. Each relaxed cell was searched for lower electronic states. A strained one starts from the unstrained structure and magnetic order, so another form may come lower under strain. Dipoles come from the stress less the perfect supercell's, averaged over the defect's own symmetry. Charged formation energies have Kumagai and Oba's correction, with r²SCAN's static permittivity and its slope in the strain. Their dipoles take the band edge's own slope, in place of the program's estimated offset.", "known_error": "Against measurements, and as a share of their mean size, HSE06 missed the volumes of 12 dopants in Si, Ge, GaAs and diamond by 20% on average, the pressure shifts of 16 levels in Si, Ge, GaAs and InP by 19%, and the traceless dipoles of 6 defects in Si and diamond by 26%, with every clear sign right. Most of those levels' shifts are largely the band's own. No other host was checked, and so no oxide or nitride.", "definitions": "Strain and stress are positive in tension. The conventional cell's a lies along x and its b in the plane of x and y, and tensors are listed as xx, yy, zz, yz, xz and xy. The elastic dipole is minus the formation energy's slope in the strain, with the atoms' chemical potentials fixed. The relaxation volume is that energy's slope in the pressure, where 1 Å³ is 6.24 meV/GPa. It's the crystal's change of volume at a fixed number of sites. An atom's listed neighbours are only its nearest, and may leave out bonds that are over about a tenth longer. So these volumes and the series leave out the new site that a vacancy's atom may take elsewhere, which its formation volume and enthalpy would include. A charged defect's values depend on where its electrons go, and have the Fermi level tied to the valence band's top unless they name the conduction band. Where a strain splits either edge, dipoles and slopes take its mean, while the series takes the highest valence state and the lowest conduction one. Under biaxial strain the crystal is a film on the named plane with a free face, and under uniaxial stress a bar along the named direction with free sides, both by linear elasticity. The values hold only for the printed form and its copies under the host's symmetry. Any form on an unlike site or along an unlike bond wasn't strained, though it can lie close in energy and have slopes of the other sign.", "notes": ["At the charge +2: In the search this pair lay above its separated parts at every Fermi level, so it isn't bound, and would last only while they can't move."], "host_crystal": {"space_group": "C2/m", "a_b_c_Å": {"HSE06": [12.279, 3.042, 5.808], "DD-r²SCAN": [12.163, 3.017, 5.77], "r²SCAN": [12.256, 3.04, 5.809]}, "β_in_HSE06_degrees": 103.8, "volume_per_atom_Å3": {"HSE06": 10.53, "DD-r²SCAN": 10.28, "r²SCAN": 10.51}, "bulk_modulus_GPa": {"HSE06": 181, "DD-r²SCAN": 197, "r²SCAN": 181}, "elastic_constants_in_HSE06_GPa": {"C11": 246, "C12": 127, "C13": 135, "C15": -19, "C22": 357, "C23": 81, "C25": 14, "C33": 358, "C35": 8, "C44": 52, "C46": 18, "C55": 76, "C66": 99}, "band_gap_eV": {"HSE06": 4.19, "DD-r²SCAN": 5.74, "r²SCAN": 3.02}, "gap_under_pressure_meV_per_GPa": {"HSE06": 46.3, "DD-r²SCAN": 44.7, "r²SCAN": 45.0, "G₀W₀": 53.8}, "dipole_to_add_per_unit_charge_for_the_conduction_band_in_HSE06_eV": [8.4, 7.8, 9.0, 0.0, -0.6, 0.0]}, "states": [{"charge": 2, "net_spin_μB": 0, "structure_in_HSE06": {"point_group_within_0.1_Å": "m", "in_words": "One In has 5 O at 2.03 to 2.17 Å, and lies on a site of Ga, which in the perfect crystal has 6 neighbours at a mean 2.00 Å. One Ga lies between the sites, with 3 O at 1.79 to 1.80 Å and 1 O at 2.03 Å. A site of Ga, which in the perfect crystal has 4 neighbours at a mean 1.84 Å, is empty, with 3 O at 1.85 to 1.88 Å from its middle. A site of O, which in the perfect crystal has 4 neighbours at a mean 2.01 Å, is empty, with 1 In at 2.14 Å and 2 Ga at 2.34 to 2.35 Å from its middle. The host's other largest moves are O by 0.35 Å.", "nearest_atoms_Å": ["Ga 1.81 -0.01 -0.88", "In -2.40 0.00 0.23", "O 1.93 1.54 0.05", "O 0.57 -0.01 -2.17", "O 1.93 -1.55 0.05", "O -4.40 -0.01 -0.09", "O 3.85 0.00 -0.91", "O -1.85 1.63 -0.91", "O -1.85 -1.63 -0.91", "O -2.35 -1.54 1.75", "O -2.37 1.54 1.75", "Ga -0.57 -1.71 2.56", "Ga -0.58 1.70 2.56"]}, "Bader_charges_and_volumes_in_HSE06": "In +1.97 e and 13.2 Å³; Ga +1.95 e and 8.4 Å³; the perfect host's Ga +2.01 e and 7.7 Å³; the perfect host's O -1.34 e and 12.4 Å³", "elastic_dipole_eV": {"HSE06": [9.9, 16.6, 17.5, 0.0, -1.5, 0.0], "DD-r²SCAN": [10.3, 17.9, 18.2, 0.0, -1.4, 0.0], "r²SCAN": [8.9, 16.3, 17.3, 0.0, -1.6, 0.0]}, "relaxation_volume_Å3": {"HSE06": 12.3, "DD-r²SCAN": 11.9, "r²SCAN": 11.7}, "relaxation_volume_with_the_Fermi_level_at_the_conduction_band_Å3": {"HSE06": 27.1, "DD-r²SCAN": 26.2, "r²SCAN": 26.2}, "slopes_of_the_formation_energy": {"meV_per_%_of_biaxial_strain": {"(0 0 1)": {"HSE06": -157, "DD-r²SCAN": -165, "r²SCAN": -142}}, "meV_per_%_of_strain_under_uniaxial_stress": {"[1 0 0]": {"HSE06": 11, "DD-r²SCAN": 12, "r²SCAN": 21}}}}, {"charge": 0, "net_spin_μB": 0, "structure_in_HSE06": {"point_group_within_0.1_Å": "1", "in_words": "One In has 3 O at 2.06 to 2.12 Å and 1 Ga at 2.58 Å, and lies 0.41 Å from a site of Ga, which in the perfect crystal has 4 neighbours at a mean 1.84 Å. A site of O, which in the perfect crystal has 3 neighbours at a mean 1.87 Å, is empty, with 1 In at 1.43 Å, 1 Ga at 1.72 Å and 1 Ga at 2.12 Å from its middle.", "nearest_atoms_Å": ["In -0.40 0.58 -0.12", "Ga -0.57 -1.99 -0.17", "O 0.43 2.45 0.14", "O -1.08 0.93 -2.04", "Ga 2.48 -0.60 0.48", "O -2.01 0.93 1.21"]}, "Bader_charges_and_volumes_in_HSE06": "In +1.29 e and 16.5 Å³", "elastic_dipole_eV": {"HSE06": [6.0, -1.3, 6.3, 0.3, 0.3, 0.6], "DD-r²SCAN": [5.9, -1.3, 6.5, 0.3, 0.3, 0.6], "r²SCAN": [5.6, -1.2, 6.1, 0.4, 0.3, 0.6]}, "relaxation_volume_Å3": {"HSE06": 3.6, "DD-r²SCAN": 3.2, "r²SCAN": 3.3}, "slopes_of_the_formation_energy": {"meV_per_%_of_biaxial_strain": {"(0 0 1)": {"HSE06": -10, "DD-r²SCAN": -6, "r²SCAN": -6}}, "meV_per_%_of_strain_under_uniaxial_stress": {"[1 0 0]": {"HSE06": -45, "DD-r²SCAN": -43, "r²SCAN": -40}}}}], "levels": [{"transition": "(+2/0)", "notes": ["These charges' lowest forms are different centres, on unlike sites, along unlike axes or with their parts exchanged. So this level and its shifts hold only if the defect can move from one to the other."], "above_the_valence_band_eV": {"HSE06": 2.61, "DD-r²SCAN": 3.26, "r²SCAN": 1.66}, "growth_of_its_distance_from_the_valence_band_meV_per_GPa": {"HSE06": -27, "DD-r²SCAN": -27, "r²SCAN": -26}, "growth_of_its_distance_from_the_conduction_band_meV_per_GPa": {"HSE06": 74, "DD-r²SCAN": 72, "r²SCAN": 71}}], "agreement_of_the_methods": "Each of the defect's volumes and slopes has 3 methods. Of the 9 that aren't close to zero, they agree on every sign, and their range is a median 9% of the largest size. They agree on the order of the charges' volumes.", "series_in_HSE06": {"hydrostatic_pressure": {"volume_change_%": [-1.5, 0.0, 1.5], "pressure_GPa": [2.8, 0.0, -2.63], "band_gap_eV": [4.316, 4.19, 4.065], "charge_+2": {"change_in_formation_energy_meV": [205, 0, -213], "the_same_at_the_conduction_band_meV": [456, 0, -463], "mean_distance_from_In_to_its_5_nearest_O_Å": [2.09, 2.098, 2.105], "mean_distance_from_an_empty_site_of_O_to_its_neighbours_less_any_that_has_left_its_site_Å": [2.26, 2.278, 2.296]}, "charge_0": {"change_in_formation_energy_meV": [56, 0, -64], "mean_distance_from_In_to_its_3_nearest_O_Å": [2.076, 2.085, 2.095], "mean_distance_from_an_empty_site_of_O_to_its_neighbours_Å": [1.735, 1.756, 1.776]}, "(+2/0)_between_different_centres_above_the_valence_band_eV": [2.532, 2.607, 2.681]}, "biaxial_strain_on_(0 0 1)": {"strain_%": [-2.0, -1.0, 0.0, 1.0, 2.0], "stress_GPa": [-7.17, -3.62, 0.0, 3.62, 7.17], "volume_change_per_unit_strain": 1.39, "band_gap_eV": [4.386, 4.293, 4.19, 4.038, 3.861], "rise_of_the_valence_top_beyond_its_mean_slope_meV": [-2, -1, 0, 41, 98], "charge_+2": {"change_in_formation_energy_meV": [251, 140, 0, -87, -164], "the_same_at_the_conduction_band_meV": [643, 346, 0, -391, -823], "mean_distance_from_In_to_its_5_nearest_O_Å": [2.083, 2.09, 2.098, 2.106, 2.114], "mean_distance_from_an_empty_site_of_O_to_its_neighbours_less_any_that_has_left_its_site_Å": [2.243, 2.261, 2.278, 2.295, 2.312]}, "charge_0": {"change_in_formation_energy_meV": [3, 5, 0, -14, -38], "mean_distance_from_In_to_its_3_nearest_O_Å": [2.07, 2.077, 2.085, 2.094, 2.102], "mean_distance_from_an_empty_site_of_O_to_its_neighbours_Å": [1.716, 1.735, 1.756, 1.777, 1.8]}, "(+2/0)_between_different_centres_above_the_valence_band_eV": [2.483, 2.539, 2.607, 2.643, 2.67]}, "uniaxial_stress_along_[1 0 0]": {"strain_%": [-1.0, 0.0, 1.0], "stress_GPa": [-1.6, 0.0, 1.59], "volume_change_per_unit_strain": 0.39, "band_gap_eV": [4.221, 4.19, 4.157], "charge_+2": {"change_in_formation_energy_meV": [-15, 0, 10], "the_same_at_the_conduction_band_meV": [47, 0, -57], "mean_distance_from_In_to_its_5_nearest_O_Å": [2.098, 2.098, 2.098], "mean_distance_from_an_empty_site_of_O_to_its_neighbours_less_any_that_has_left_its_site_Å": [2.273, 2.278, 2.282]}, "charge_0": {"change_in_formation_energy_meV": [42, 0, -48], "mean_distance_from_In_to_its_3_nearest_O_Å": [2.083, 2.085, 2.087], "mean_distance_from_an_empty_site_of_O_to_its_neighbours_Å": [1.741, 1.756, 1.771]}, "(+2/0)_between_different_centres_above_the_valence_band_eV": [2.635, 2.607, 2.578]}}, "run_times": ["HSE06 relaxation and search for lower states of the perfect supercell, in the DFT code (170 atoms): 29 s on one H200.", "HSE06 relaxation and search for lower states, in the DFT code, 2 runs (169 atoms): 30 s each on one H100.", "HSE06 relaxations and searches for lower states under strain of the perfect supercell, in the DFT code, 2 runs (170 atoms): 53 to 57 s each on one H200.", "HSE06 relaxations and searches for lower states under strain of the perfect supercell, in the DFT code (170 atoms): 91 s on one H100.", "HSE06 relaxations and searches for lower states under strain, in the DFT code, 2 runs (169 atoms): 184 to 188 s each on one H100.", "DD-r²SCAN relaxation and search for lower states of the perfect supercell, in the DFT code (170 atoms): 42 s on one H200.", "DD-r²SCAN relaxation and search for lower states, in the DFT code, 2 runs (169 atoms): 42 to 44 s each on one H100.", "r²SCAN relaxation and search for lower states of the perfect supercell, in the DFT code (170 atoms): 139 s on 8 vCPUs (AMD EPYC).", "r²SCAN relaxation and search for lower states, in the DFT code, 2 runs (169 atoms): 150 to 297 s each on 8 vCPUs (Intel Xeon)."]}